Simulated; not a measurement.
{"material": "P4/mmm BaNb₄O₆(001) on P-4m2 InGaAs₂(001) [zincblende (100)]", "family": "metals on semiconductors and insulators", "design": {"substrate": "InGaAs2", "film": "BaNb4O6", "fit": 1}, "method": "One abrupt interface between two stoichiometric slabs in vacuum, at 0 K, with the film strained to the substrate. Indices are on the axes of each space group's standard setting. Each crystal was relaxed beforehand in r²SCAN+rVV10 in VASP. The learned potential PET-MAD ranked its faces and endings, and with D3 chose the arrangement, and but for magnetic metals and some other magnets set the film's thinning and inner displacements and each slab's far face, which DFT holds as they are. r²SCAN+rVV10 in our DFT code (PAW, 480 eV, dipole correction) relaxed up to 6 Å on each side of the interface, and the same atoms of each slab alone, for up to three pairs of endings. The values are those of the pair with the highest work of separation less the cost of its two cuts, which is the potential's less what the bare slabs gain in DFT. Band edges are those of the unstrained bulk crystals in HSE06, plus any spin–orbit shift from r²SCAN in VASP, lined up by the atoms' potentials in each slab's middle, and followed to the interface along any field there.", "check_against_measurements": {"summary": "The barriers were compared with published measurements on 249 pairs, whatever face was measured and with a pair's two barriers related by its measured gap, and were 0.45 eV off for electrons and 0.53 for holes (root mean square), with the largest misses on wide gaps. Their differences between two substrates under one metal beat predicting none, though for electrons only narrowly without the gaps of over 5 eV, but those between two metals on one substrate didn't: they were 0.44 eV off against 0.38, though 70% of those measured at 0.2 eV or more had the right sign. The works were compared with those of 62 pairs, mostly from liquid drops on ceramics or glass and then raised by 28% (the median by which the solid metals' calculated surface energies exceed their liquids' measured surface tensions), and were 0.76 J/m² too high on average, most of all on nitrides, SiC and diamond, and their differences were worse than predicting none (1.04 against 0.54 J/m²). The dipole is unchecked. Where two metals' barriers were calculated to differ by 0.65 eV or more, the measured difference was typically a third of that, so a ranking of metals is the calculation's, and may not hold in real contacts. The 25 electron barriers that were calculated at 0.6 eV or less, with 1.5 eV or more for holes, were 0.5 eV too low on average. About a fifth of the library was added after this comparison: most of its magnets, ordered alloys and semimetals, every crystal of over 24 atoms, and those with Pr, Nd or a noble gas. Eleven electron barriers with those metals, seven of them Cr's, were then 0.77 eV off, or 0.43 without Cr on BN, which was 2.2 eV too low. Three more were stopped unfinished.", "properties": {"electron barrier": {"bar": "missed, with an error in a change of substrate of 0.63 eV, against a bar of 0.40 and 1.31 for predicting no change", "least_change_taken_as_resolved": "0.65 eV"}, "hole barrier": {"bar": "missed, with an error in a change of substrate of 0.80 eV, against a bar of 0.40 and 1.71 for predicting no change", "least_change_taken_as_resolved": "0.8 eV"}}, "failed": {"a barrier's change between two metals on one substrate": "an error of 0.44 eV, against a bar of 0.40 and 0.38 for predicting no change", "work of separation": "an error in a change of 1.04 J/m², against a bar of 0.45 and 0.54 for predicting no change"}}, "warnings": ["Under this face, InGaAs₂'s ordered cell has planes with unlike shares of In and Ga, where a random alloy's are alike. So its bare levels and the values belong to this ordering and ending, and needn't be the alloy's.", "InGaAs₂ is a small ordered cell, which stands for a crystal whose mixed atoms are usually disordered. Its gap and band edges may differ from a random one's by a few tenths of an eV.", "Nothing tests how far the two crystals would react in time, or whether this interface could be grown. Other faces, endings or oxygen contents can give very different values."], "caution": "Some of these results are doubtful; see the notes after them.", "substrate": {"formula": "InGaAs2", "space_group": "P-4m2", "lattice_lengths_A": [4.129, 4.129, 5.929], "face": "(001)", "cells_in_the_ending": 2, "outer_planes_before_relaxing": "Ga, As₂ at 1.4 Å, In₂ at 3.0 Å", "on_the_relaxed_bare_face": "each element's outermost atom lies at a depth of 0.0 Å for Ga, 0.0 Å for As and 1.7 Å for In", "hse06_gap_eV": 0.56, "r2scan_rvv10_gap_without_spin_orbit_coupling_eV": 0.33, "spin_orbit_coupling_included": true, "bare_ionisation_energy_eV": 4.89, "bare_electron_affinity_eV": 4.33}, "film": {"formula": "BaNb4O6", "space_group": "P4/mmm", "lattice_lengths_A": [4.181, 4.181, 8.195], "face": "(001)", "cells_in_the_ending": 1, "outer_planes_before_relaxing": "BaO, NbO₂ at 2.0 Å", "on_the_relaxed_bare_face": "each element's outermost atom lies at a depth of 0.0 Å for O, 0.1 Å for Ba and 2.1 Å for Nb", "note": "The lattice lengths are the unstrained crystal's, and the bare levels the strained film's.", "bare_work_function_eV": 1.02}, "fit": "2 cells of BaNb₄O₆(001) on 2 of InGaAs₂(001), with [1-10] along [110], in 34.1 Å² and 76 atoms; the film is strained by −1.2% and −1.2% in the plane and +1.0% along its normal", "values": {"electron_barrier_eV": -0.19, "hole_barrier_eV": 0.75, "work_of_separation_J_per_m2": 1.12, "shortest_distance_across_A": 1.91, "interface_dipole_eV": -3.12}, "standard_errors": {"work_of_separation_J_per_m2": 0.01, "electron_barrier_eV": 0.24, "hole_barrier_eV": 0.24, "interface_dipole_eV": 1.29, "shortest_distance_across_A": 0.19}, "definitions": {"electron_barrier_eV": "The substrate's conduction edge less the Fermi level.", "hole_barrier_eV": "The Fermi level less the substrate's valence edge.", "work_of_separation_J_per_m2": "The energy to part the interface into two relaxed slabs, with the film still strained.", "shortest_distance_across_A": "The shortest distance between an atom of the substrate and one of the film.", "interface_dipole_eV": "How far joining raises the film's levels against the substrate's, from where a common vacuum level puts them.", "standard_errors": "Rough allowances for tied endings, a field in a slab, charge in r²SCAN's bands or a semimetal's gap on the k-mesh. They aren't statistical, and leave out the method's own error."}, "search": ["the learned potential PET-MAD, with D3's dispersion, relaxed 32 placings of 4 pairs of endings, and has a work of separation of 1.21 J/m² for this one", "InGaAs₂(001) is made neutral by a partly filled outer plane, and ends, before relaxing and in 2 cells of its face, in Ga, As₂ at 1.4 Å, In₂ at 3.0 Å", "BaNb₄O₆ ends, before relaxing and in one cell of its face, in BaO, NbO₂ at 2.0 Å", "InGaAs₂'s indices are on its ordered cell's axes, and its (001) is the (100) face of its parent zincblende"], "other_endings": ["in the same DFT with BaNb₄O₆ ending in NbO₂, Nb₂O at 2.1 Å, which ranks 0.01 J/m² behind: electron barrier −0.46 eV, hole barrier 1.02 eV, dipole −0.84 eV and work of separation 1.09 J/m², with a bare work function of 3.03 eV for BaNb₄O₆ and O–Ga nearest across (its joined cell's furthest atom, of Ga, moved 0.75 Å; less sure, for charge in r²SCAN's own bands, a negative barrier and a rearranged bare slab)", "in the same DFT with InGaAs₂ ending in In, As₂ at 1.6 Å, Ga₂ at 3.0 Å and BaNb₄O₆ ending in NbO₂, Nb₂O at 2.1 Å, which ranks 0.03 J/m² behind: electron barrier −0.36 eV, hole barrier 0.92 eV, dipole −0.58 eV and work of separation 1.12 J/m², with a bare ionisation energy of 4.52 eV for InGaAs₂, a bare work function of 3.03 eV for BaNb₄O₆ and O–In nearest across (its joined cell's furthest atom, of In, moved 1.14 Å; less sure, for charge in r²SCAN's own bands and a negative barrier)", "another pair of endings ties with the first, in this ranking or in the potential's alone, so its values could have come first"], "bonding": "shortest distance across 1.91 Å (O–Ga, the film's atom first); contacts within 1.17 times their covalent radii and 0.7 Å of both atoms' shortest: O–Ga 2.9 per nm² at 1.91 Å, Ba–As 11.7 per nm² at 3.50 Å", "structure": {"cell_A": [[4.129, 4.129, 0.0], [-4.129, 4.129, 0.0], [0.0, 0.0, 51.84]], "symbols": "Ga As As In In As As Ga Ga As As In In As As Ga Ga As As In In As As Ga Ga As As In In As As Ga O O Nb Nb Nb O Nb O O Ba O O O Nb Nb Nb O Nb O O Ba O O O Nb Nb Nb O Nb O O Ba O O O Nb Nb Nb O Nb O O Ba O", "substrate_atoms": 32, "positions_from_the_learned_potential_A": [[-2.06, 6.19, 6.7], [2.06, 4.36, 6.73], [-2.07, 3.89, 6.73], [-0.0, 8.25, 8.42], [-0.0, 4.12, 8.42], [0.0, 6.19, 10.04], [-0.0, 2.06, 10.04], [2.06, 2.06, 11.39], [-2.06, 2.06, 11.39], [2.06, 4.13, 12.76], [-2.06, 4.13, 12.76], [0.0, 0.0, 14.36], [0.0, 4.13, 14.36], [0.0, 6.19, 15.96], [0.0, 2.06, 15.96], [2.06, 2.06, 17.32], [-2.06, 2.06, 17.32], [2.06, 4.13, 18.68], [-2.06, 4.13, 18.68], [0.0, 0.0, 20.29], [0.0, 4.13, 20.29], [0.0, 6.19, 21.89], [0.0, 2.06, 21.89], [2.06, 2.06, 23.25], [-2.06, 2.06, 23.25], [2.07, 4.13, 24.61], [-2.06, 4.13, 24.62], [4.13, 4.13, 26.2], [0.0, 4.13, 26.2], [-0.21, 6.19, 27.87], [0.21, 2.06, 27.87], [2.06, 6.19, 28.54], [2.06, 4.12, 45.14], [-0.0, 2.05, 45.14], [-2.06, 6.19, 45.02], [2.07, 4.11, 43.07], [-0.0, 2.05, 43.07], [0.0, 4.12, 42.95], [-2.06, 6.18, 40.97], [2.06, 4.12, 40.91], [-0.0, 2.05, 40.91], [-0.0, 4.12, 38.91], [-2.06, 6.18, 38.91], [2.06, 4.12, 36.89], [0.0, 2.05, 36.89], [-2.06, 6.18, 36.81], [2.06, 4.16, 34.77], [-0.05, 2.05, 34.77], [-0.0, 4.12, 34.76], [-2.06, 6.18, 32.66], [2.06, 4.12, 32.63], [-0.0, 2.05, 32.64], [0.0, 4.13, 30.61], [-2.07, 6.18, 30.75], [-2.07, 4.12, 45.14], [-0.0, 6.18, 45.14], [2.07, 6.19, 45.02], [-2.06, 4.11, 43.07], [-0.0, 6.18, 43.07], [0.0, 8.24, 42.95], [2.07, 6.18, 40.97], [-2.07, 4.12, 40.91], [-0.0, 6.18, 40.91], [-0.0, 8.25, 38.91], [2.06, 6.18, 38.91], [-2.07, 4.12, 36.89], [0.0, 6.18, 36.89], [2.06, 6.18, 36.81], [-2.06, 4.07, 34.77], [0.05, 6.18, 34.77], [-0.0, 8.25, 34.76], [2.07, 6.18, 32.74], [-2.07, 4.12, 32.63], [0.0, 6.18, 32.64], [-4.12, 4.13, 30.61], [2.06, 6.18, 30.45]], "relaxed_positions_A": [[-2.06, 6.19, 6.7], [2.06, 4.36, 6.73], [-2.07, 3.89, 6.73], [-0.0, 8.25, 8.42], [-0.0, 4.12, 8.42], [0.0, 6.19, 10.04], [-0.0, 2.06, 10.04], [2.06, 2.06, 11.39], [-2.06, 2.06, 11.39], [2.06, 4.13, 12.76], [-2.06, 4.13, 12.76], [0.0, 0.0, 14.36], [0.0, 4.13, 14.36], [0.0, 6.19, 15.96], [0.0, 2.06, 15.96], [2.06, 2.06, 17.32], [-2.06, 2.06, 17.32], [2.06, 4.13, 18.68], [-2.06, 4.13, 18.68], [0.0, 0.0, 20.29], [0.0, 4.13, 20.29], [0.0, 6.19, 21.89], [0.0, 2.06, 21.89], [2.06, 2.06, 23.25], [-2.06, 2.06, 23.25], [2.06, 4.13, 24.61], [-2.06, 4.13, 24.61], [4.13, 4.13, 26.2], [-0.0, 4.13, 26.2], [-0.21, 6.19, 27.87], [0.2, 2.06, 27.87], [2.06, 6.19, 28.58], [2.06, 4.12, 45.14], [-0.0, 2.06, 45.14], [-2.06, 6.19, 45.02], [2.07, 4.11, 43.08], [0.0, 2.05, 43.08], [0.0, 4.12, 42.96], [-2.06, 6.19, 40.97], [2.06, 4.12, 40.91], [0.0, 2.05, 40.91], [0.0, 4.12, 38.91], [-2.06, 6.19, 38.91], [2.06, 4.12, 36.89], [0.0, 2.06, 36.89], [-2.06, 6.19, 36.81], [2.06, 4.13, 34.78], [-0.01, 2.06, 34.78], [0.0, 4.12, 34.77], [-2.06, 6.19, 32.72], [2.06, 4.13, 32.64], [-0.01, 2.06, 32.65], [-0.0, 4.12, 30.69], [-2.07, 6.18, 30.77], [-2.07, 4.12, 45.14], [-0.0, 6.18, 45.14], [2.07, 6.19, 45.02], [-2.06, 4.11, 43.08], [0.0, 6.18, 43.08], [0.0, 8.25, 42.96], [2.07, 6.19, 40.97], [-2.06, 4.12, 40.91], [0.0, 6.18, 40.91], [0.0, 8.25, 38.91], [2.07, 6.19, 38.91], [-2.07, 4.12, 36.89], [0.0, 6.18, 36.89], [2.07, 6.19, 36.81], [-2.06, 4.11, 34.78], [0.01, 6.19, 34.78], [0.0, 8.25, 34.77], [2.06, 6.19, 32.76], [-2.06, 4.11, 32.64], [0.01, 6.19, 32.65], [-4.13, 4.13, 30.69], [2.06, 6.19, 30.49]], "largest_force_eV_per_A": 0.058}, "notes_on_the_results": {"known_limit": "Against measurements of liquid metals on crystals with a gap, this method's works of separation did worse than predicting no change. They are those of ideal, clean faces, and can be many times the measured ones, above all on diamond, SiC and nitrides. ", "warnings": ["InGaAs₂'s bare levels, and so the dipole, are those of its partly filled plane, and may be far from a real surface's. So may the line-up, where the crystals hardly bond.", "The Fermi level has reached r²SCAN's own conduction band, whose carriers hold it back, so the barriers are less sure. The edges are read just behind the relaxed atoms.", "A negative barrier's size isn't reliable, since the edges were corrected after the charge had settled, and the k-mesh misses the band's extremum. It means that there is little or no barrier, and that the other is about the gap.", "Alone, the slab of InGaAs₂ has rearranged, moving an atom of Ga by 1.2 Å. Its bare levels are that slab's, and the work is measured against it."]}, "run_times": ["structure search with the learned potential PET-MAD and D3 (76 atoms): 124 s on 16 vCPUs (AMD EPYC).", "r²SCAN+rVV10 potentials and edges of a bulk crystal in our DFT code (4 atoms): 6 s on 16 vCPUs (AMD EPYC).", "HSE06 band edges of a bulk crystal in our DFT code (4 atoms): 7 s on 16 vCPUs (AMD EPYC).", "r²SCAN+rVV10 relaxation of a slab in our DFT code, 7 runs (32 to 76 atoms): 52 to 472 s each on 16 vCPUs (AMD EPYC, Intel Xeon).", "r²SCAN+rVV10 single point of a slab in our DFT code, 7 runs (32 to 76 atoms): 37 to 187 s each on 16 vCPUs (AMD EPYC, Intel Xeon)."]}